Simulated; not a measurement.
{"material": "R32 Ni₃S₂(10-11) on P-3m1 Pr₂O₂S(01-11)", "family": "metals on semiconductors and insulators", "design": {"substrate": "Pr2O2S", "film": "Ni3S2", "fit": 1}, "method": "One abrupt interface between two stoichiometric slabs in vacuum, at 0 K, with the film strained to the substrate. Indices are on the axes of each space group's standard setting. Each crystal was relaxed beforehand in r²SCAN+rVV10 in VASP. The learned potential PET-MAD ranked its faces and endings, and with D3 chose the arrangement, and but for magnetic metals and some other magnets set the film's thinning and inner displacements and each slab's far face, which DFT holds as they are. r²SCAN+rVV10 in our DFT code (PAW, 480 eV, dipole correction) relaxed up to 6 Å on each side of the interface, and the same atoms of each slab alone, for up to three pairs of endings. The values are those of the pair with the highest work of separation less the cost of its two cuts, which is the potential's less what the bare slabs gain in DFT. Band edges are those of the unstrained bulk crystals in HSE06, plus any spin–orbit shift from r²SCAN in VASP, lined up by the atoms' potentials in each slab's middle, and followed to the interface along any field there.", "check_against_measurements": {"summary": "The barriers were compared with published measurements on 249 pairs, whatever face was measured and with a pair's two barriers related by its measured gap, and were 0.45 eV off for electrons and 0.53 for holes (root mean square), with the largest misses on wide gaps. Their differences between two substrates under one metal beat predicting none, though for electrons only narrowly without the gaps of over 5 eV, but those between two metals on one substrate didn't: they were 0.44 eV off against 0.38, though 70% of those measured at 0.2 eV or more had the right sign. The works were compared with those of 62 pairs, mostly from liquid drops on ceramics or glass and then raised by 28% (the median by which the solid metals' calculated surface energies exceed their liquids' measured surface tensions), and were 0.76 J/m² too high on average, most of all on nitrides, SiC and diamond, and their differences were worse than predicting none (1.04 against 0.54 J/m²). The dipole is unchecked. Where two metals' barriers were calculated to differ by 0.65 eV or more, the measured difference was typically a third of that, so a ranking of metals is the calculation's, and may not hold in real contacts. The 25 electron barriers that were calculated at 0.6 eV or less, with 1.5 eV or more for holes, were 0.5 eV too low on average. About a fifth of the library was added after this comparison: most of its magnets, ordered alloys and semimetals, every crystal of over 24 atoms, and those with Pr, Nd or a noble gas. Eleven electron barriers with those metals, seven of them Cr's, were then 0.77 eV off, or 0.43 without Cr on BN, which was 2.2 eV too low. Three more were stopped unfinished.", "properties": {"electron barrier": {"bar": "missed, with an error in a change of substrate of 0.63 eV, against a bar of 0.40 and 1.31 for predicting no change", "least_change_taken_as_resolved": "0.65 eV"}, "hole barrier": {"bar": "missed, with an error in a change of substrate of 0.80 eV, against a bar of 0.40 and 1.71 for predicting no change", "least_change_taken_as_resolved": "0.8 eV"}}, "failed": {"a barrier's change between two metals on one substrate": "an error of 0.44 eV, against a bar of 0.40 and 0.38 for predicting no change", "work of separation": "an error in a change of 1.04 J/m², against a bar of 0.45 and 0.54 for predicting no change"}}, "known_limit": "Against measurements of liquid metals on crystals with a gap, this method's works of separation did worse than predicting no change. They are those of ideal, clean faces, and can be many times the measured ones, above all on diamond, SiC and nitrides.", "warnings": ["The 4f electrons of Pr are held in the core, as for a trivalent atom, by pslibrary's PAW files with an added f projector that was set by agreement with VASP.", "In real Pr₂O₂S, 4f levels can lie inside this gap, which may then be narrower by over 1 eV, with a higher valence edge, and neither code has them.", "Nothing tests how far the two crystals would react in time, or whether this interface could be grown. Other faces, endings or oxygen contents can give very different values."], "substrate": {"formula": "Pr2O2S", "space_group": "P-3m1", "lattice_lengths_A": [3.997, 3.997, 6.865], "face": "(01-11)", "cells_in_the_ending": 1, "outer_planes_before_relaxing": "O, PrS at 0.8 Å, Pr at 1.1 Å, O at 1.8 Å", "on_the_relaxed_bare_face": "each element's outermost atom lies at a depth of 0.0 Å for O, 0.6 Å for Pr and 0.6 Å for S", "hse06_gap_eV": 3.88, "r2scan_rvv10_gap_without_spin_orbit_coupling_eV": 3.16, "spin_orbit_coupling_included": true, "bare_ionisation_energy_eV": 5.8, "bare_electron_affinity_eV": 1.92}, "film": {"formula": "Ni3S2", "space_group": "R32", "lattice_lengths_A": [5.659, 5.659, 7.032], "face": "(10-11)", "cells_in_the_ending": 1, "outer_planes_before_relaxing": "NiS, Ni at 1.0 Å, NiS at 2.0 Å", "on_the_relaxed_bare_face": "each element's outermost atom lies at a depth of 0.0 Å for S and 0.1 Å for Ni", "note": "The lattice lengths are the unstrained crystal's, and the bare levels the strained film's.", "bare_work_function_eV": 4.74}, "fit": "4 cells of Ni₃S₂(10-11) on 2 of Pr₂O₂S(01-11), with [1-10-1] along [2-1-10], in 61.5 Å² and 120 atoms; the film is strained by −0.5% and −4.5% in the plane and +2.8% along its normal", "values": {"electron_barrier_eV": 1.48, "hole_barrier_eV": 2.39, "work_of_separation_J_per_m2": 1.03, "shortest_distance_across_A": 1.98, "interface_dipole_eV": 1.33}, "standard_errors": {}, "definitions": {"electron_barrier_eV": "The substrate's conduction edge less the Fermi level.", "hole_barrier_eV": "The Fermi level less the substrate's valence edge.", "work_of_separation_J_per_m2": "The energy to part the interface into two relaxed slabs, with the film still strained.", "shortest_distance_across_A": "The shortest distance between an atom of the substrate and one of the film.", "interface_dipole_eV": "How far joining raises the film's levels against the substrate's, from where a common vacuum level puts them."}, "search": ["the learned potential PET-MAD, with D3's dispersion, relaxed 32 placings, and has a work of separation of 1.09 J/m² for this one", "Pr₂O₂S ends, before relaxing and in one cell of its face, in O, PrS at 0.8 Å, Pr at 1.1 Å, O at 1.8 Å", "Ni₃S₂ ends, before relaxing and in one cell of its face, in NiS, Ni at 1.0 Å, NiS at 2.0 Å", "Ni₃S₂ is chiral, and the search may have laid it in either hand", "the potential has no spin, and was given La in place of Pr"], "other_endings": [], "bonding": "shortest distance across 1.98 Å (Ni–O, the film's atom first); contacts within 1.17 times their covalent radii and 0.7 Å of both atoms' shortest: Ni–O 3.3 per nm² at 1.98–2.02 Å, Ni–S 3.3 per nm² at 2.29–2.49 Å, S–Pr 8.1 per nm² at 2.87–3.44 Å, Ni–Pr 3.3 per nm² at 3.63–3.66 Å", "structure": {"cell_A": [[3.997, 0.0, 0.0], [0.0, 15.376, 0.0], [0.0, 0.0, 43.2]], "symbols": "O Pr S Pr O O Pr S Pr O O Pr S Pr O O Pr S Pr O O Pr S Pr O O Pr S Pr O O Pr S Pr O O Pr S Pr O O Pr S Pr O O Pr S Pr O O Pr S Pr O O Pr S Pr O Ni S Ni S Ni Ni S Ni S Ni Ni S Ni S Ni Ni S Ni S Ni Ni S Ni S Ni Ni S Ni S Ni Ni S Ni S Ni Ni S Ni S Ni Ni S Ni S Ni Ni S Ni S Ni Ni S Ni S Ni Ni S Ni S Ni", "substrate_atoms": 60, "positions_from_the_learned_potential_A": [[3.99, 3.48, 6.91], [1.99, 2.39, 7.47], [3.99, 0.07, 7.52], [3.99, 5.55, 7.89], [2.0, 4.51, 8.66], [2.0, 1.89, 9.83], [3.99, 0.79, 10.57], [3.99, 6.25, 10.77], [2.0, 4.01, 10.97], [0.0, 2.92, 11.71], [4.0, 0.3, 12.97], [0.0, 6.91, 13.72], [2.0, 4.68, 13.89], [4.0, 2.44, 14.05], [2.0, 1.36, 14.8], [4.0, 6.43, 16.06], [2.0, 5.35, 16.81], [0.0, 3.12, 16.98], [2.0, 0.88, 17.14], [2.0, 7.49, 17.89], [1.98, 4.9, 19.18], [3.97, 3.79, 19.93], [2.0, 1.58, 20.15], [1.96, 7.04, 20.25], [3.96, 5.98, 20.99], [3.92, 3.32, 22.27], [1.96, 2.3, 23.15], [0.12, 0.04, 23.26], [3.84, 5.5, 23.32], [1.83, 4.42, 24.05], [2.0, 11.17, 6.91], [3.99, 10.08, 7.47], [2.0, 7.76, 7.52], [2.0, 13.24, 7.89], [4.0, 12.2, 8.66], [4.0, 9.57, 9.83], [2.0, 8.48, 10.57], [2.0, 13.93, 10.77], [4.0, 11.7, 10.97], [2.0, 10.61, 11.71], [2.0, 7.99, 12.97], [2.0, 14.6, 13.72], [4.0, 12.36, 13.89], [2.0, 10.13, 14.05], [0.0, 9.05, 14.8], [2.0, 14.12, 16.06], [0.0, 13.04, 16.81], [2.0, 10.8, 16.98], [4.0, 8.57, 17.14], [0.0, 15.18, 17.89], [0.03, 12.61, 19.19], [2.02, 11.51, 19.92], [0.0, 9.26, 20.09], [0.03, 14.73, 20.29], [2.05, 13.65, 21.05], [2.08, 11.0, 22.22], [0.04, 9.92, 22.98], [1.87, 7.76, 23.45], [2.13, 13.15, 23.4], [0.16, 12.04, 23.94], [3.87, 4.9, 36.11], [1.87, 4.08, 36.29], [1.92, 2.16, 35.22], [3.9, 2.13, 34.16], [0.95, 4.05, 34.1], [3.89, 5.07, 32.11], [1.89, 4.11, 32.11], [1.9, 2.21, 31.06], [3.85, 2.19, 30.02], [0.9, 4.09, 30.02], [3.91, 5.07, 28.05], [1.9, 4.1, 27.99], [1.89, 2.17, 26.79], [3.86, 2.39, 25.84], [1.03, 4.24, 25.88], [3.87, 1.05, 36.11], [1.87, 0.24, 36.29], [1.92, 13.69, 35.22], [3.9, 13.67, 34.16], [0.95, 0.2, 34.1], [3.89, 1.22, 32.11], [1.89, 0.26, 32.11], [1.9, 13.74, 31.06], [3.83, 13.74, 30.06], [0.86, 0.28, 30.0], [3.88, 1.26, 27.89], [1.86, 0.37, 28.05], [1.58, 13.91, 26.94], [3.55, 13.84, 26.09], [0.39, 0.35, 25.51], [3.87, 12.59, 36.11], [1.87, 11.77, 36.29], [1.92, 9.85, 35.22], [3.9, 9.82, 34.16], [0.95, 11.74, 34.1], [3.89, 12.75, 32.11], [1.89, 11.79, 32.11], [1.9, 9.89, 31.06], [3.84, 9.87, 30.05], [0.81, 11.8, 29.99], [3.61, 12.83, 28.05], [1.62, 11.88, 27.92], [1.86, 9.99, 26.86], [3.83, 9.8, 25.93], [0.52, 11.89, 25.86], [3.87, 8.74, 36.11], [1.87, 7.93, 36.29], [1.92, 6.01, 35.22], [3.9, 5.98, 34.16], [0.95, 7.89, 34.1], [3.89, 8.91, 32.11], [1.89, 7.95, 32.11], [1.9, 6.05, 31.06], [3.86, 6.03, 30.05], [0.87, 7.96, 29.99], [3.86, 8.98, 27.97], [1.87, 8.07, 28.01], [1.96, 6.13, 27.06], [3.94, 6.13, 26.14], [1.0, 7.96, 25.74]], "relaxed_positions_A": [[3.99, 3.48, 6.91], [1.99, 2.39, 7.47], [3.99, 0.07, 7.52], [3.99, 5.55, 7.89], [2.0, 4.51, 8.66], [2.0, 1.89, 9.83], [3.99, 0.79, 10.57], [3.99, 6.25, 10.77], [2.0, 4.01, 10.97], [0.0, 2.92, 11.71], [4.0, 0.3, 12.97], [0.0, 6.91, 13.72], [2.0, 4.68, 13.89], [4.0, 2.44, 14.05], [2.0, 1.36, 14.8], [4.0, 6.43, 16.06], [2.0, 5.35, 16.81], [0.0, 3.12, 16.98], [2.0, 0.88, 17.14], [2.0, 7.49, 17.89], [1.98, 4.87, 19.16], [3.98, 3.78, 19.91], [2.0, 1.56, 20.12], [1.96, 7.02, 20.23], [3.96, 5.96, 20.96], [3.94, 3.3, 22.24], [1.97, 2.27, 23.12], [0.13, 0.02, 23.2], [3.87, 5.44, 23.29], [1.85, 4.41, 24.03], [2.0, 11.17, 6.91], [3.99, 10.08, 7.47], [2.0, 7.76, 7.52], [2.0, 13.24, 7.89], [4.0, 12.2, 8.66], [4.0, 9.57, 9.83], [2.0, 8.48, 10.57], [2.0, 13.93, 10.77], [4.0, 11.7, 10.97], [2.0, 10.61, 11.71], [2.0, 7.99, 12.97], [2.0, 14.6, 13.72], [4.0, 12.36, 13.89], [2.0, 10.13, 14.05], [0.0, 9.05, 14.8], [2.0, 14.12, 16.06], [0.0, 13.04, 16.81], [2.0, 10.8, 16.98], [4.0, 8.57, 17.14], [0.0, 15.18, 17.89], [0.04, 12.58, 19.16], [2.04, 11.5, 19.9], [0.01, 9.25, 20.07], [0.05, 14.71, 20.26], [2.05, 13.63, 21.01], [2.1, 10.97, 22.18], [0.07, 9.9, 22.93], [1.9, 7.71, 23.37], [2.16, 13.11, 23.34], [0.18, 12.02, 23.88], [3.84, 4.9, 36.06], [1.84, 4.09, 36.23], [1.88, 2.17, 35.16], [3.86, 2.14, 34.1], [0.91, 4.05, 34.04], [3.85, 5.07, 32.05], [1.85, 4.11, 32.05], [1.86, 2.21, 31.01], [3.81, 2.2, 29.98], [0.87, 4.1, 29.95], [3.9, 5.09, 28.0], [1.89, 4.1, 27.94], [1.88, 2.17, 26.74], [3.84, 2.38, 25.81], [1.01, 4.23, 25.85], [3.84, 1.06, 36.06], [1.84, 0.24, 36.23], [1.88, 13.7, 35.16], [3.86, 13.67, 34.1], [0.91, 0.21, 34.04], [3.85, 1.23, 32.05], [1.85, 0.27, 32.05], [1.86, 13.74, 31.01], [3.8, 13.74, 30.01], [0.83, 0.29, 29.94], [3.85, 1.25, 27.82], [1.83, 0.36, 28.0], [1.58, 13.89, 26.87], [3.56, 13.83, 26.03], [0.36, 0.35, 25.46], [3.84, 12.59, 36.06], [1.84, 11.78, 36.23], [1.88, 9.86, 35.16], [3.86, 9.83, 34.1], [0.91, 11.74, 34.04], [3.85, 12.76, 32.05], [1.85, 11.8, 32.05], [1.86, 9.9, 31.01], [3.8, 9.89, 30.0], [0.79, 11.81, 29.93], [3.61, 12.84, 27.99], [1.62, 11.87, 27.85], [1.86, 9.97, 26.8], [3.83, 9.8, 25.87], [0.53, 11.88, 25.83], [3.84, 8.75, 36.06], [1.84, 7.93, 36.23], [1.88, 6.01, 35.16], [3.86, 5.98, 34.1], [0.91, 7.9, 34.04], [3.85, 8.91, 32.05], [1.85, 7.96, 32.05], [1.86, 6.06, 31.01], [3.83, 6.03, 30.0], [0.84, 7.97, 29.92], [3.85, 8.99, 27.92], [1.86, 8.06, 27.95], [1.96, 6.13, 27.01], [3.93, 6.13, 26.07], [0.98, 7.96, 25.68]], "largest_force_eV_per_A": 0.027}, "run_times": ["structure search with the learned potential PET-MAD and D3 (120 atoms): 188 s on 16 vCPUs (AMD EPYC).", "r²SCAN+rVV10 potentials and edges of a bulk crystal in our DFT code (5 atoms): 5 s on 16 vCPUs (AMD EPYC).", "HSE06 band edges of a bulk crystal in our DFT code (5 atoms): 16 s on 16 vCPUs (AMD EPYC).", "r²SCAN+rVV10 relaxation of a slab in our DFT code, 3 runs (60 to 120 atoms): 84 to 630 s each on 16 vCPUs (Intel Xeon).", "r²SCAN+rVV10 single point of a slab in our DFT code, 3 runs (60 to 120 atoms): 64 to 365 s each on 16 vCPUs (Intel Xeon)."]}